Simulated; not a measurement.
{"property": "segregation of a dopant, solute or vacancy to a planar fault", "host": "AlP", "host_structure": "zinc-blende", "fault": "intrinsic stacking fault on (1 1 1)", "guest": "C on a site of Al, at a charge of +1", "series": ["Guests on sites of Al at the intrinsic stacking fault on (1 1 1) in zinc-blende AlP"], "definition": "A segregation energy is that of the cell with the guest at a site, less that with it at the reference, 12.3 Å from the fault's middle. A negative one means that the fault binds the guest. The cell has a uniform background of opposite charge, and no free carriers. The record is for this charge alone, which needn't be the stable one. The fault is polar: in r²SCAN an electron's potential energy steps by +0.069 eV across it, as the height rises towards the cation face. So a positive guest lies 0.069 eV higher anywhere below the fault, until free carriers screen the step. Its energies are shifted to count from the crystal on the other side, with the repeated cell's own field taken out. Every method takes r²SCAN's step, so they agree more than they otherwise would. ", "method": "r²SCAN in VASP 6.6.1, with plane waves and PAW, in a fixed periodic cell of 192 sites, in which the faults lie 25 Å apart and the guest 13.4 Å from its images. The learned potential PET-MAD, which knows no charge, relaxed 24 starts, with the guest or its neighbours pushed off each site. r²SCAN relaxed every atom, from each ideal site, shaken and without symmetry. It took the PAW files P, Al and C, and our own optimiser moved the atoms. Any Bader charges are critic2's, on VASP's grid, and any moments are within the PAW spheres. The plane waves had a cutoff of 500 eV, with Gaussian smearing of 0.01 eV, and energies are taken to zero width. The k-mesh was 2×2×1, shifted off Γ. Each final structure was run with and without spin, unless it had closed shells and a gap of over 0.4 eV, and the lower state kept. HSE06 and PBEsol repeated the main sites as single points on r²SCAN's structures, at 500 and 500 eV. The structures were scaled by 1.000 for PBEsol, which brings the pure host to that functional's own volume. HSE06 began from r²SCAN's spin, at the one k-point (¼, ¼, ¼) and with a coarser grid for the orbitals, and its energies add r²SCAN's change from those to its own mesh and grid. There is no spin–orbit coupling, and no vibration or temperature. Neighbours are listed out to 2.89 Å, or to 1.22 times the nearest one's distance if that is more. The clean fault's and the perfect crystal's values are from smaller cells, with their own meshes and cutoffs. VASP's warning BRMIX is harmless where it comes from starting a charged cell with neutral atoms' densities.", "known_errors": "No segregation energy has been checked against a measurement. Wider or longer cells moved ten guests' energies by 0.003 eV (3%) on average, and at most by 0.019. A search with about three times the starts, and harder shakes, changed one of 32 cases drawn at random by over 0.01 eV: an interstitial H, by 0.08. None of those guests had a lone pair. Any checks and tests that are quoted were made in another program, our DFT code, on like cells. On 33 cases in semiconductors, the two programs' segregation energies differed on average by 0.005 eV (2%) in r²SCAN and 0.004 (2%) in HSE06, and at most by 0.04 of 1.5 eV.", "segregation_energy_on_the_site_nearest_the_fault's_middle_eV": {"r2SCAN": 0.052, "HSE06": 0.041, "PBEsol": 0.04}, "agreement": "The methods agree on the sign. They span 0.012, or 27% of their mean size.", "lowest_site_near_the_fault": {"height_ang": 3.56, "segregation_energy_eV": {"r2SCAN": -0.021, "HSE06": -0.025, "PBEsol": -0.022}}, "sites": [{"height_ang": 0.4, "segregation_energy_eV": {"r2SCAN": 0.052, "HSE06": 0.041, "PBEsol": 0.04}, "r2SCAN": {"without_the_guest": {"stacking": "hexagonal", "neighbours_ang": "3 P at 2.371, 1 P at 2.377"}, "neighbours_ang": "3 P at 1.987, 1 P at 2.008", "move_off_the_site_ang": 0.02, "bader_charge_e": -1.0, "gap_on_a_mesh_that_misses_the_band_edges_eV": 1.54}}, {"height_ang": -2.77, "segregation_energy_eV": {"r2SCAN": 0.124, "HSE06": 0.118, "PBEsol": 0.115}, "r2SCAN": {"without_the_guest": {"stacking": "hexagonal", "neighbours_ang": "3 P at 2.371, 1 P at 2.377"}, "neighbours_ang": "3 P at 1.991, 1 P at 2.011", "move_off_the_site_ang": 0.01, "bader_charge_e": -1.0, "gap_on_a_mesh_that_misses_the_band_edges_eV": 1.55}}, {"height_ang": 3.56, "segregation_energy_eV": {"r2SCAN": -0.021, "HSE06": -0.025, "PBEsol": -0.022}, "r2SCAN": {"without_the_guest": {"stacking": "cubic", "neighbours_ang": "4 P at 2.369"}, "neighbours_ang": "4 P at 1.990", "move_off_the_site_ang": 0.0, "bader_charge_e": -1.0, "gap_on_a_mesh_that_misses_the_band_edges_eV": 1.59}}, {"height_ang": -5.94, "segregation_energy_eV": {"r2SCAN": 0.084}, "r2SCAN": {"without_the_guest": {"stacking": "cubic", "neighbours_ang": "4 P at 2.369"}, "neighbours_ang": "4 P at 1.994", "move_off_the_site_ang": 0.01, "bader_charge_e": -1.0, "gap_on_a_mesh_that_misses_the_band_edges_eV": 1.54}}, {"height_ang": 9.88, "segregation_energy_eV": {"r2SCAN": 0.0}, "r2SCAN": {"without_the_guest": {"stacking": "cubic", "neighbours_ang": "4 P at 2.369"}, "neighbours_ang": "1 P at 1.988, 3 P at 1.994", "move_off_the_site_ang": 0.0, "bader_charge_e": -1.0, "gap_on_a_mesh_that_misses_the_band_edges_eV": 1.55}}, {"height_ang": -12.26, "role": "the reference", "stands_at_eV": 0.069, "r2SCAN": {"without_the_guest": {"stacking": "cubic", "neighbours_ang": "4 P at 2.369"}, "neighbours_ang": "1 P at 1.989, 3 P at 1.995", "move_off_the_site_ang": 0.0, "bader_charge_e": -1.0, "gap_on_a_mesh_that_misses_the_band_edges_eV": 1.53}}], "clean_fault_r2SCAN": {"energy_mJ_per_m2": 22.9, "expansion_along_the_normal_ang": 0.022, "volume_for_each_site_ang3": 20.5}, "perfect_crystal_r2SCAN": {"space_group": "F-43m (216)", "unstrained_cell_to_which_the_indices_refer": {"a_ang": 5.472, "b_ang": 5.472, "c_ang": 5.472, "alpha": 90.0, "beta": 90.0, "gamma": 90.0}, "bulk_modulus_at_fixed_shape_and_sites_GPa": 91, "unstrained_gap_on_its_own_denser_mesh_eV": 1.92}, "structures_r2SCAN": {"about": "The atoms are those nearest the guest, in Å from it, with z along the fault's normal.", "cell_ang": [[11.608, -6.702, 0.0], [0.0, 13.404, 0.0], [0.0, 0.0, 25.297]], "at_a_height_of_0.4_ang": ["C 0.000 0.000 0.000", "P -1.623 -0.936 -0.659", "P -0.001 1.874 -0.660", "P 1.623 -0.937 -0.660", "P 0.000 0.000 2.008", "Al -1.868 -1.078 -3.107", "Al 1.867 -1.078 -3.108", "Al -0.001 2.157 -3.108", "Al 1.936 3.250 0.041", "Al 3.782 0.053 0.041", "Al -1.846 -3.301 0.042", "Al 1.845 -3.302 0.041", "Al -3.783 0.053 0.042", "Al -1.938 3.250 0.041", "Al -1.918 -1.107 3.076", "Al 0.000 2.215 3.075", "Al 1.918 -1.107 3.075", "P 0.000 0.000 -4.011"], "at_the_reference": ["C 0.000 0.000 0.000", "P -0.001 0.001 1.989", "P 1.628 0.940 -0.666", "P -0.001 -1.880 -0.666", "P -1.629 0.939 -0.665", "Al 1.917 -1.107 3.057", "Al 1.855 1.071 -3.110", "Al -1.919 -1.107 3.057", "Al -0.001 2.216 3.058", "Al -1.857 1.071 -3.110", "Al -0.001 -2.143 -3.111", "Al 1.855 3.298 0.022", "Al 3.784 -0.042 0.022", "Al 1.927 -3.257 0.022", "Al -1.857 3.297 0.022", "Al -1.929 -3.257 0.022", "Al -3.785 -0.042 0.022"]}, "run_times": ["r²SCAN relaxation of the perfect crystal, in VASP (2 atoms): 87 s on 16 vCPUs (Intel Xeon).", "r²SCAN relaxation of a fault, with single points of it and of the perfect crystal, in VASP, 2 runs (16 to 28 atoms): 332 to 987 s each on 32 vCPUs (AMD EPYC, Intel Xeon).", "a search of a guest's sites and forms on the learned potential PET-MAD (192 atoms): 140 s on 16 vCPUs (AMD EPYC).", "r²SCAN runs of the wide cell without a guest, in VASP, 2 runs (192 atoms): 1,245 to 2,170 s each on 32 vCPUs (AMD EPYC).", "r²SCAN relaxation and single point of a guest at one site, in VASP, 6 runs (192 atoms): 2,772 to 6,964 s each on 32 vCPUs (AMD EPYC, Intel Xeon).", "HSE06 single points on r²SCAN's structures, in VASP, 4 runs (192 atoms): 2,122 to 3,113 s each on 32 vCPUs (Intel Xeon).", "PBEsol search for the perfect crystal's volume, in VASP (2 atoms): 7 s on 16 vCPUs (Intel Xeon).", "PBEsol single points on r²SCAN's structures, in VASP, 4 runs (192 atoms): 436 to 474 s each on 32 vCPUs (AMD EPYC)."]}